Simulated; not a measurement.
{"formula": "As10Te3", "space_group": "R-3m", "property": "a calculation that gave no result", "of": {"calculation": "the Boltzmann equation for a metal", "settings": {"spin-orbit": true, "functional": "PBEsol"}}, "method": {"name": "An attempt at harmonic phonons and their coupling to the electrons by linear response in PBEsol, with spin–orbit coupling, and then at the Boltzmann equation", "program": "dft"}, "structure": {"cell": {"a": 3.863, "c": 72.731}, "sites": [["As", "6c", 0, 0, 0.0876], ["As", "6c", 0, 0, 0.1517], ["As", "6c", 0, 0, 0.2285], ["As", "6c", 0, 0, 0.3069], ["As", "6c", 0, 0, 0.468], ["Te", "3a", 0, 0, 0], ["Te", "6c", 0, 0, 0.3825]], "relaxed_in": "r²SCAN+rVV10", "starting_structure": "a guess, made by putting other elements into another crystal's structure, and relaxing or resizing it with learned potentials"}, "ground_state": {"method": "r²SCAN+rVV10", "program": "dft", "energy_above_hull_meV_per_atom": 42, "magnetic_order": "none"}, "notes_on_the_results": {"notes": ["It was stopped before it finished."]}, "run_times": {"this_calculation": ["PBEsol single point (13 atoms, 49 k-points): 22 s on 4 vCPUs (Intel Xeon).", "PBEsol relaxation, 2 runs (13 atoms): 17 s (169 k-points, 10 steps) and 22 s (361 k-points, 7 steps) on 16 vCPUs (Intel Xeon).", "PBEsol+SOC DFPT electron–phonon coupling with its ground state, Boltzmann resistivity and Eliashberg equations, unfinished (13 atoms, 128 k-points, 16-point q-mesh): 20 h on 60 vCPUs (Intel Xeon).", "Together these used 1200 vCPU-hours."]}}